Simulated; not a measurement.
{"series": "Adsorption of RuCp2 on rutile TiO₂(110)", "what_changes": "how the surface is ended", "about": "These values are gathered from the members' own records, and the series may have further members that aren't given here. A pair of members is compared in the methods that have both. The methods disagree on it if two put it in opposite orders, each by more than any stated margin, and it's otherwise too close to tell if one is within that margin. Signs are counted likewise. A percentage is null where the mean size is within the margin. Agreement between methods doesn't show that they're right.", "quantities": [{"quantity": "adsorption energy, in eV", "methods_and_checks": ["Plane-wave PAW DFT, with one adsorbate in a periodic slab's cell. A learned potential proposed the poses, r²SCAN+rVV10 relaxed the best, and the other functionals took its lowest structure, which they relaxed again on metals and left as it was elsewhere, so another form may be lower in them. Each value is for the lowest structure found in which the adsorbate stays whole, counted from the clean slab and the free adsorbate, and is negative for binding. A member that reacted in every start, or in effect in its lowest structure, is missing. Reactions weren't searched for and no barrier was calculated, so a member with no remark on a lower product may be only metastable too. Members can also differ in their cell, as each one's coverage shows, and unlike surfaces in their slab's thickness and in how fully they're ended."], "members": [{"member": "bare rutile TiO₂(110)", "note": "0.9 per nm²; C partly bonded to the surface's Ti at 3.05 Å; its class is unchecked against measurements", "r²SCAN+rVV10": -0.88, "rev-vdW-DF2": -0.7, "RPBE-D3": -0.79, "HSE06-D3": -1.01, "ωB97M-V": -0.94}, {"member": "chlorinated rutile TiO₂(110), with 2.6 terminal Cl and 2.6 bridging Cl per nm²", "note": "0.9 per nm²; C partly bonded to the surface's Ti at 2.81 Å; its class is unchecked against measurements; its own record has a doubt", "r²SCAN+rVV10": -0.94, "rev-vdW-DF2": -0.79, "RPBE-D3": -0.83, "HSE06-D3": -1.06}, {"member": "fluorinated rutile TiO₂(110), with 5.2 terminal F and 5.2 bridging F per nm²", "note": "0.9 per nm²; no bond to the surface; counted from a metastable form of the clean slab; its class is unchecked against measurements; its own record has a doubt", "r²SCAN+rVV10": -1.03, "rev-vdW-DF2": -0.95, "RPBE-D3": -1.08, "HSE06-D3": -0.81}], "agreement": {"margin": 0.05, "all methods": {"on_each_member's_sign": {"agree": 3, "disagree": 0}, "on_each_pair's_order": {"agree": 0, "disagree": 2, "too_close_to_tell": 1}}, "rev-vdW-DF2 against r²SCAN+rVV10": {"on_each_member's_sign": {"agree": 3, "disagree": 0}, "on_each_pair's_order": {"agree": 3, "disagree": 0}, "mean_difference": 0.137, "mean_absolute_difference_as_percent_of_the_mean_size": 14.4, "mean_absolute_difference_in_changes_between_members_as_percent_of_their_mean_size": 66.7}, "RPBE-D3 against r²SCAN+rVV10": {"on_each_member's_sign": {"agree": 3, "disagree": 0}, "on_each_pair's_order": {"agree": 2, "disagree": 0, "too_close_to_tell": 1}, "mean_difference": 0.05, "mean_absolute_difference_as_percent_of_the_mean_size": 8.8, "mean_absolute_difference_in_changes_between_members_as_percent_of_their_mean_size": 106.7}, "HSE06-D3 against r²SCAN+rVV10": {"on_each_member's_sign": {"agree": 3, "disagree": 0}, "on_each_pair's_order": {"agree": 0, "disagree": 2, "too_close_to_tell": 1}, "mean_difference": -0.01, "mean_absolute_difference_as_percent_of_the_mean_size": 16.5, "mean_absolute_difference_in_changes_between_members_as_percent_of_their_mean_size": 233.3}}}]}